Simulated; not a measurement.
{"material": "Pnma CuSbS₂(100) on R-3 SbI₃(10-11)", "family": "junctions of semiconductors and insulators", "design": {"substrate": "SbI3", "film": "CuSbS2", "fit": 1}, "method": "One abrupt interface between two stoichiometric slabs in vacuum, at 0 K, with the film strained to the substrate. Indices are on the axes of each space group's standard setting. Each crystal was relaxed beforehand in r²SCAN+rVV10 in VASP. The learned potential PET-MAD ranked its faces and endings, and with D3 chose the arrangement, and but for magnetic metals and some other magnets set the film's thinning and inner displacements and each slab's far face, which DFT holds as they are. r²SCAN+rVV10 in our DFT code (PAW, 480 eV, dipole correction) relaxed up to 6 Å on each side of the interface, and the same atoms of each slab alone, for up to three pairs of endings. The values are those of the pair with the highest work of separation less the cost of its two cuts, which is the potential's less what the bare slabs gain in DFT. Band edges are those of the unstrained bulk crystals in HSE06, plus any spin–orbit shift from r²SCAN in VASP, lined up by the atoms' potentials in each slab's middle, and followed to the interface along any field there.", "check_against_measurements": {"summary": "The valence offsets were compared with published measurements on 103 pairs, whatever face was measured, and the conduction offsets on 40, many of them derived from measured gaps. They were 0.91 and 0.93 eV off (root mean square). Half of the valence offsets were within 0.38 eV, but 19 missed by over 1 eV, and the worst by 3.9 eV. Sorted afterwards, those with a face that is said to be made neutral by a partly filled plane, or with a warning of a field, did no better than predicting no change, and those with a gap of over 6 eV were about 1.2 eV off. The work and the dipole are unchecked. About a fifth of the library was added after this comparison: most of its magnets, ordered alloys and semimetals, every crystal of over 24 atoms, and those with Pr, Nd or a noble gas.", "properties": {"valence offset": {"bar": "missed, with a mean error in a change of 0.92 eV, against a bar of 0.35 and 1.76 for predicting no change", "least_change_taken_as_resolved": "0.95 eV"}, "conduction offset": {"bar": "missed, with a mean error in a change of 0.70 eV, against a bar of 0.35 and 1.42 for predicting no change", "least_change_taken_as_resolved": "0.95 eV"}}}, "known_limit": "Our DFT code often warns that a k-mesh, which is shifted off Γ, lacks the crystal's symmetry. For 107 bulk crystals with that warning, the HSE06 gaps were within 0.1 eV of VASP's. Its effect on the slabs is untested.", "warnings": ["Nothing tests how far the two crystals would react in time, or whether this interface could be grown. Other faces, endings or oxygen contents can give very different values."], "caution": "Some of these results are doubtful; see the notes after them.", "substrate": {"formula": "SbI3", "space_group": "R-3", "lattice_lengths_A": [7.431, 7.431, 20.74], "face": "(10-11)", "cells_in_the_ending": 1, "outer_planes_before_relaxing": "I, I at 1.0 Å, Sb at 1.5 Å, I at 2.1 Å", "on_the_relaxed_bare_face": "each element's outermost atom lies at a depth of 0.0 Å for I and 1.6 Å for Sb", "hse06_gap_eV": 2.19, "r2scan_rvv10_gap_without_spin_orbit_coupling_eV": 2.27, "spin_orbit_coupling_included": true, "bare_ionisation_energy_eV": 6.31, "bare_electron_affinity_eV": 4.12}, "film": {"formula": "CuSbS2", "space_group": "Pnma", "lattice_lengths_A": [6.042, 3.769, 14.415], "face": "(100)", "cells_in_the_ending": 1, "outer_planes_before_relaxing": "S₂, Cu₂Sb₂ at 0.8 Å, S₂ at 1.5 Å", "on_the_relaxed_bare_face": "each element's outermost atom lies at a depth of 0.0 Å for S, 0.4 Å for Sb and 1.1 Å for Cu", "note": "The lattice lengths are the unstrained crystal's, and the bare levels the strained film's.", "hse06_gap_eV": 1.64, "r2scan_rvv10_gap_without_spin_orbit_coupling_eV": 1.0, "spin_orbit_coupling_included": true, "bare_ionisation_energy_eV": 5.54, "bare_electron_affinity_eV": 3.9}, "fit": "2 cells of CuSbS₂(100) on 2 of SbI₃(10-11), with [010] along [1-210], in 107.6 Å² and 176 atoms; the film is strained by +0.4% and −1.4% in the plane and +0.7% along its normal", "values": {"valence_offset_eV": 0.78, "conduction_offset_eV": 0.23, "work_of_separation_J_per_m2": 0.28, "shortest_distance_across_A": 2.55, "interface_dipole_eV": 0.01, "alignment": "staggered (type II), with the lower conduction edge in SbI₃ and the higher valence edge in CuSbS₂"}, "standard_errors": {}, "definitions": {"valence_offset_eV": "The film's valence edge less the substrate's.", "conduction_offset_eV": "The film's conduction edge less the substrate's.", "work_of_separation_J_per_m2": "The energy to part the interface into two relaxed slabs, with the film still strained.", "shortest_distance_across_A": "The shortest distance between an atom of the substrate and one of the film.", "interface_dipole_eV": "How far joining raises the film's levels against the substrate's, from where a common vacuum level puts them."}, "search": ["the learned potential PET-MAD, with D3's dispersion, relaxed 32 placings of 2 pairs of endings, and has a work of separation of 0.30 J/m² for this one", "SbI₃ ends, before relaxing and in one cell of its face, in I, I at 1.0 Å, Sb at 1.5 Å, I at 2.1 Å", "CuSbS₂ ends, before relaxing and in one cell of its face, in S₂, Cu₂Sb₂ at 0.8 Å, S₂ at 1.5 Å"], "other_endings": ["in the same DFT with SbI₃ ending in I, I at 2.0 Å, Sb at 2.5 Å, which ranks 0.09 J/m² behind: valence offset +0.89 eV, conduction offset +0.34 eV, dipole +0.11 eV and work of separation 0.20 J/m², with a bare ionisation energy of 6.32 eV for SbI₃ and Cu–I nearest across (its joined cell's furthest atom, of I, moved 2.06 Å; less sure, for states deep in a bare slab's gap and a rearranged joined cell)"], "bonding": "shortest distance across 2.55 Å (S–Sb, the film's atom first); contacts within 1.17 times their covalent radii and 0.7 Å of both atoms' shortest: S–Sb 0.9 per nm² at 2.55 Å, Sb–I 0.9 per nm² at 2.84 Å", "structure": {"cell_A": [[7.431, 0.0, 0.0], [0.0, 14.477, 0.0], [0.0, 0.0, 56.0]], "symbols": "I I Sb I I Sb I I I I Sb I I Sb I I I I Sb I I Sb I I I I Sb I I Sb I I I I Sb I I Sb I I I I Sb I I Sb I I S S Sb Cu Cu Sb S S S S Sb Cu Cu Sb S S S S Sb Cu Cu Sb S S S S Sb Cu Cu Sb S S S S Sb Cu Cu Sb S S S S Sb Cu Cu Sb S S S S Sb Cu Cu Sb S S S S Sb Cu Cu Sb S S S S Sb Cu Cu Sb S S S S Sb Cu Cu Sb S S S S Sb Cu Cu Sb S S S S Sb Cu Cu Sb S S S S Sb Cu Cu Sb S S S S Sb Cu Cu Sb S S S S Sb Cu Cu Sb S S S S Sb Cu Cu Sb S S", "substrate_atoms": 48, "positions_from_the_learned_potential_A": [[2.48, 4.49, 6.89], [4.87, 1.2, 7.96], [3.45, 6.52, 8.48], [6.12, 5.07, 9.05], [1.2, 1.87, 10.09], [3.47, 0.24, 10.49], [2.49, 5.69, 10.98], [4.92, 2.46, 12.08], [6.23, 6.3, 13.09], [1.28, 3.09, 14.13], [3.72, 1.42, 14.63], [2.48, 6.95, 15.2], [4.95, 3.71, 16.12], [0.0, 2.0, 16.69], [2.44, 0.33, 17.19], [1.2, 4.37, 18.23], [6.18, 0.89, 19.19], [4.76, 4.78, 20.02], [0.05, 3.2, 20.7], [2.33, 1.5, 21.11], [1.12, 5.62, 22.16], [3.71, 4.03, 22.52], [6.07, 2.4, 23.37], [4.75, 6.32, 23.67], [6.2, 11.73, 6.89], [1.16, 8.44, 7.96], [7.17, 13.76, 8.48], [2.4, 12.3, 9.05], [4.91, 9.1, 10.09], [7.19, 7.47, 10.49], [6.21, 12.93, 10.98], [1.2, 9.7, 12.08], [2.51, 13.54, 13.09], [4.99, 10.33, 14.13], [-0.0, 8.66, 14.63], [6.19, 14.19, 15.2], [1.24, 10.95, 16.12], [3.72, 9.24, 16.69], [6.16, 7.57, 17.19], [4.92, 11.6, 18.23], [2.62, 8.33, 19.38], [1.35, 12.24, 20.26], [3.73, 10.8, 20.86], [6.4, 9.27, 22.15], [4.98, 13.13, 22.36], [0.13, 11.59, 23.3], [2.63, 9.99, 23.56], [1.45, 0.04, 24.43], [1.24, 14.04, 48.72], [6.81, 2.92, 49.11], [1.23, 4.52, 48.46], [6.7, 0.94, 48.07], [1.21, 8.59, 47.41], [6.37, 12.04, 48.85], [1.02, 10.77, 47.45], [6.77, 7.32, 47.43], [1.22, 4.25, 46.02], [6.8, 1.05, 45.83], [1.22, 13.86, 45.31], [6.8, 3.22, 45.18], [1.21, 10.41, 45.18], [6.77, 6.64, 45.08], [1.2, 8.29, 44.39], [6.78, 11.51, 44.4], [1.21, 14.39, 42.92], [6.78, 3.11, 42.91], [1.2, 4.76, 42.27], [6.78, 0.97, 42.13], [1.21, 8.2, 42.14], [6.78, 11.99, 42.0], [1.21, 10.35, 41.36], [6.78, 7.15, 41.35], [1.21, 4.25, 39.88], [6.78, 1.05, 39.87], [1.21, 13.88, 39.23], [6.78, 3.2, 39.1], [1.21, 10.43, 39.1], [6.78, 6.64, 38.96], [1.2, 8.29, 38.32], [6.78, 11.48, 38.31], [1.21, 14.39, 36.84], [6.78, 3.11, 36.83], [1.2, 4.76, 36.19], [6.78, 0.97, 36.05], [1.21, 8.2, 36.05], [6.78, 11.99, 35.92], [1.21, 10.35, 35.28], [6.78, 7.15, 35.27], [1.21, 4.25, 33.8], [6.78, 1.05, 33.78], [1.21, 13.88, 33.14], [6.78, 3.2, 33.01], [1.21, 10.43, 33.01], [6.78, 6.64, 32.87], [1.2, 8.29, 32.24], [6.78, 11.48, 32.23], [1.19, 14.4, 30.73], [6.74, 3.1, 30.76], [1.14, 4.82, 30.13], [6.74, 1.0, 29.93], [1.18, 8.18, 29.98], [6.83, 12.01, 29.84], [1.23, 10.32, 29.22], [6.76, 7.08, 29.22], [1.06, 4.21, 27.75], [6.63, 0.61, 27.66], [1.3, 13.45, 27.05], [6.72, 2.8, 27.74], [0.71, 10.14, 27.09], [6.69, 6.68, 26.77], [1.14, 8.2, 26.1], [6.99, 11.54, 25.82], [4.95, 14.04, 48.72], [3.09, 2.92, 49.11], [4.95, 4.52, 48.46], [2.98, 0.94, 48.07], [4.92, 8.59, 47.41], [2.65, 12.04, 48.85], [4.74, 10.77, 47.45], [3.06, 7.32, 47.43], [4.94, 4.25, 46.02], [3.08, 1.05, 45.83], [4.93, 13.86, 45.31], [3.08, 3.22, 45.18], [4.92, 10.41, 45.18], [3.06, 6.64, 45.08], [4.92, 8.29, 44.39], [3.06, 11.51, 44.4], [4.92, 14.39, 42.92], [3.06, 3.11, 42.91], [4.92, 4.76, 42.27], [3.07, 0.97, 42.13], [4.92, 8.2, 42.14], [3.07, 11.99, 42.0], [4.93, 10.35, 41.36], [3.07, 7.15, 41.35], [4.92, 4.25, 39.88], [3.07, 1.05, 39.87], [4.93, 13.88, 39.23], [3.06, 3.2, 39.1], [4.92, 10.43, 39.1], [3.06, 6.64, 38.96], [4.92, 8.29, 38.32], [3.06, 11.48, 38.31], [4.92, 14.39, 36.84], [3.06, 3.11, 36.83], [4.92, 4.76, 36.19], [3.07, 0.97, 36.05], [4.92, 8.2, 36.05], [3.07, 11.99, 35.92], [4.93, 10.35, 35.28], [3.07, 7.15, 35.27], [4.92, 4.25, 33.8], [3.07, 1.05, 33.78], [4.93, 13.88, 33.14], [3.06, 3.2, 33.01], [4.92, 10.43, 33.01], [3.06, 6.64, 32.87], [4.92, 8.29, 32.24], [3.06, 11.48, 32.23], [4.93, 14.32, 30.74], [3.02, 3.11, 30.76], [4.87, 4.78, 30.14], [3.09, 0.95, 29.99], [4.91, 8.19, 29.99], [3.14, 12.02, 29.82], [4.99, 10.33, 29.27], [3.05, 7.1, 29.23], [4.91, 4.15, 27.76], [2.98, 0.92, 27.7], [4.7, 14.47, 26.14], [2.96, 3.11, 27.69], [5.28, 10.57, 27.0], [3.09, 6.76, 26.79], [4.92, 8.44, 26.28], [3.73, 12.27, 26.59]], "relaxed_positions_A": [[2.48, 4.49, 6.89], [4.87, 1.2, 7.96], [3.45, 6.52, 8.48], [6.12, 5.07, 9.05], [1.2, 1.87, 10.09], [3.47, 0.24, 10.49], [2.49, 5.69, 10.98], [4.92, 2.46, 12.08], [6.23, 6.3, 13.09], [1.28, 3.09, 14.13], [3.72, 1.42, 14.63], [2.48, 6.95, 15.2], [4.95, 3.71, 16.12], [0.0, 2.0, 16.69], [2.44, 0.33, 17.19], [1.2, 4.37, 18.23], [6.18, 0.88, 19.17], [4.75, 4.78, 20.03], [0.06, 3.19, 20.69], [2.33, 1.49, 21.06], [1.12, 5.61, 22.14], [3.73, 4.03, 22.54], [6.11, 2.42, 23.37], [4.73, 6.32, 23.7], [6.2, 11.73, 6.89], [1.16, 8.44, 7.96], [7.17, 13.76, 8.48], [2.4, 12.3, 9.05], [4.91, 9.1, 10.09], [7.19, 7.47, 10.49], [6.21, 12.93, 10.98], [1.2, 9.7, 12.08], [2.51, 13.54, 13.09], [4.99, 10.33, 14.13], [0.0, 8.66, 14.63], [6.19, 14.19, 15.2], [1.24, 10.95, 16.12], [3.72, 9.24, 16.69], [6.16, 7.57, 17.19], [4.92, 11.6, 18.23], [2.61, 8.3, 19.33], [1.34, 12.21, 20.23], [3.72, 10.83, 20.87], [6.39, 9.27, 22.23], [4.96, 13.15, 22.28], [0.13, 11.58, 23.35], [2.63, 10.01, 23.58], [1.48, 0.05, 24.44], [1.23, 14.02, 48.77], [6.8, 2.9, 49.16], [1.23, 4.5, 48.51], [6.69, 0.92, 48.12], [1.2, 8.57, 47.46], [6.36, 12.02, 48.9], [1.01, 10.75, 47.5], [6.77, 7.31, 47.48], [1.22, 4.23, 46.07], [6.79, 1.03, 45.88], [1.21, 13.84, 45.36], [6.79, 3.2, 45.23], [1.2, 10.39, 45.23], [6.77, 6.62, 45.13], [1.2, 8.27, 44.44], [6.77, 11.49, 44.45], [1.2, 14.37, 42.97], [6.77, 3.09, 42.96], [1.2, 4.74, 42.32], [6.78, 0.95, 42.18], [1.2, 8.18, 42.19], [6.78, 11.97, 42.05], [1.2, 10.33, 41.41], [6.78, 7.13, 41.4], [1.2, 4.23, 39.93], [6.78, 1.03, 39.92], [1.21, 13.86, 39.28], [6.77, 3.18, 39.15], [1.2, 10.42, 39.14], [6.77, 6.62, 39.01], [1.2, 8.27, 38.37], [6.77, 11.46, 38.36], [1.2, 14.37, 36.89], [6.77, 3.09, 36.88], [1.2, 4.74, 36.24], [6.78, 0.95, 36.1], [1.2, 8.18, 36.1], [6.78, 11.97, 35.97], [1.2, 10.33, 35.33], [6.78, 7.13, 35.32], [1.2, 4.23, 33.85], [6.78, 1.03, 33.83], [1.21, 13.86, 33.19], [6.77, 3.18, 33.06], [1.2, 10.42, 33.06], [6.77, 6.62, 32.92], [1.2, 8.27, 32.29], [6.77, 11.46, 32.28], [1.18, 14.39, 30.8], [6.73, 3.1, 30.8], [1.12, 4.81, 30.14], [6.72, 0.98, 29.98], [1.17, 8.18, 30.03], [6.85, 11.99, 29.89], [1.24, 10.3, 29.25], [6.75, 7.07, 29.24], [1.04, 4.21, 27.76], [6.7, 0.64, 27.71], [1.39, 13.42, 27.05], [6.68, 2.82, 27.7], [0.71, 10.15, 27.12], [6.68, 6.67, 26.8], [1.13, 8.2, 26.12], [6.99, 11.53, 25.83], [4.95, 14.02, 48.77], [3.09, 2.9, 49.16], [4.94, 4.5, 48.51], [2.98, 0.92, 48.12], [4.92, 8.57, 47.46], [2.65, 12.02, 48.9], [4.73, 10.75, 47.5], [3.05, 7.31, 47.48], [4.93, 4.23, 46.07], [3.08, 1.03, 45.88], [4.93, 13.84, 45.36], [3.08, 3.2, 45.23], [4.92, 10.39, 45.23], [3.05, 6.62, 45.13], [4.91, 8.27, 44.44], [3.06, 11.49, 44.45], [4.92, 14.37, 42.97], [3.06, 3.09, 42.96], [4.91, 4.74, 42.32], [3.06, 0.95, 42.18], [4.92, 8.18, 42.19], [3.06, 11.97, 42.05], [4.92, 10.33, 41.41], [3.06, 7.13, 41.4], [4.92, 4.23, 39.93], [3.06, 1.03, 39.92], [4.92, 13.86, 39.28], [3.06, 3.18, 39.15], [4.92, 10.42, 39.14], [3.06, 6.62, 39.01], [4.91, 8.27, 38.37], [3.06, 11.46, 38.36], [4.92, 14.37, 36.89], [3.06, 3.09, 36.88], [4.91, 4.74, 36.24], [3.06, 0.95, 36.1], [4.92, 8.18, 36.1], [3.06, 11.97, 35.97], [4.92, 10.33, 35.33], [3.06, 7.13, 35.32], [4.92, 4.23, 33.85], [3.06, 1.03, 33.83], [4.92, 13.86, 33.19], [3.06, 3.18, 33.06], [4.92, 10.42, 33.06], [3.06, 6.62, 32.92], [4.91, 8.27, 32.29], [3.06, 11.46, 32.28], [4.91, 14.31, 30.79], [3.01, 3.12, 30.8], [4.86, 4.78, 30.15], [3.08, 0.97, 30.06], [4.92, 8.2, 30.02], [3.15, 12.01, 29.88], [5.01, 10.34, 29.28], [3.04, 7.09, 29.26], [4.87, 4.16, 27.77], [3.02, 0.91, 27.76], [4.78, 14.47, 26.22], [2.93, 3.09, 27.66], [5.27, 10.54, 26.99], [3.06, 6.73, 26.83], [4.89, 8.42, 26.31], [3.75, 12.26, 26.56]], "largest_force_eV_per_A": 0.051}, "notes_on_the_results": {"warnings": ["Alone, the slab of CuSbS₂ has states deep in its gap, as a face that isn't fully reconstructed does. Its bare levels, the dipole and the work may therefore be far from a real surface's, and so may the line-up where the crystals hardly bond."]}, "run_times": ["structure search with the learned potential PET-MAD and D3 (176 atoms): 417 s on 16 vCPUs (AMD EPYC).", "r²SCAN+rVV10 potentials and edges of a bulk crystal in our DFT code, 2 runs (8 to 16 atoms): 7 s each on 16 vCPUs (AMD EPYC).", "HSE06 band edges of a bulk crystal in our DFT code, 2 runs (8 to 16 atoms): 11 to 41 s each on 16 vCPUs (AMD EPYC, Intel Xeon).", "r²SCAN+rVV10 relaxation of a slab in our DFT code, 5 runs (48 to 176 atoms): 62 to 773 s each on 16 vCPUs (AMD EPYC, Intel Xeon).", "r²SCAN+rVV10 single point of a slab in our DFT code, 5 runs (48 to 176 atoms): 47 to 546 s each on 16 vCPUs (AMD EPYC, Intel Xeon)."]}